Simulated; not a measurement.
{"material": "amorphous Si₈₃Ta₁₇ oxynitride with 12% N", "family": "silicate, aluminate and oxynitride glasses", "design": {"Al": 0, "Mg": 0, "Sr": 0, "La": 0, "Y": 0, "Sc": 0, "Ta": 17, "Ti": 0, "nitrogen": 12}, "nominal_atomic_percent": {"Si": 27.98, "Ta": 5.73, "O": 58.34, "N": 7.96}, "method": "One small cell of this glass, which a learned potential quenched from the melt. r²SCAN in the DFT code relaxed the atoms without spin, in a cell whose volume the potential had set, and HSE06 was run on the result. A gap lies between a cell's highest filled and lowest empty levels at Γ, so tail and defect states count. The formation energy is from the elements' crystals and O₂ and N₂ molecules, with no correction. The quench is many orders of magnitude faster than any real melt's, and the glass has no hydrogen or pores, so a deposited film may be denser or lighter. This composition may crystallise, unmix or lose nitrogen when it is really melted.", "check_against_measurements": "None of these values has been checked against measurements.", "atoms_in_the_cell": {"N": 7, "O": 48, "Si": 23, "Ta": 5}, "shows_crystalline_order": false, "formation_energy_ev_per_atom": -2.604, "r2scan_gap_ev": 1.848, "hse06_gap_ev": 2.769, "relaxation": {"converged": true, "steps": 8, "energy_change_ev": -0.21, "largest_force_left_ev_per_angstrom": 0.031}, "structure_from_the_learned_potential": {"cubic_cell_side_angstrom": 10.709, "positions_angstrom": {"N": [[3.158, 5.569, 8.349], [6.913, 6.048, 7.87], [5.366, 8.789, 3.967], [6.057, 10.533, 9.123], [9.872, 4.552, 6.401], [4.005, 7.178, 6.169], [0.357, 5.574, 9.072]], "O": [[2.565, 4.322, 10.659], [9.782, 7.228, 7.08], [6.977, 8.656, 6.687], [9.401, 9.597, 6.017], [4.522, 5.279, 1.392], [10.664, 2.092, 10.588], [5.319, 4.083, 6.552], [5.385, 2.07, 8.023], [4.559, 1.023, 3.845], [0.131, 9.335, 10.377], [9.594, 7.173, 0.369], [7.672, 3.181, 7.419], [4.008, 2.74, 1.74], [7.053, 4.493, 1.596], [9.979, 2.175, 8.075], [2.191, 4.545, 2.432], [5.109, 7.925, 8.872], [3.424, 2.166, 5.832], [9.603, 0.123, 1.377], [1.295, 6.315, 6.577], [8.872, 2.623, 1.714], [6.443, 6.368, 10.628], [8.171, 1.223, 10.236], [4.735, 3.637, 4.067], [7.212, 0.514, 6.708], [8.644, 9.995, 8.395], [5.456, 8.963, 1.28], [2.89, 10.17, 5.035], [1.566, 3.256, 8.654], [6.173, 4.094, 9.33], [9.369, 2.349, 5.495], [8.611, 5.074, 9.879], [2.981, 4.759, 5.645], [7.802, 9.301, 10.677], [2.502, 7.823, 3.322], [7.894, 8.801, 2.512], [4.721, 0.022, 6.567], [10.633, 4.903, 1.048], [0.352, 6.282, 3.254], [8.267, 4.08, 3.876], [3.201, 9.56, 9.964], [0.084, 3.813, 3.639], [6.296, 6.795, 2.512], [0.939, 9.03, 7.473], [0.108, 8.703, 2.421], [6.519, 2.265, 2.739], [0.563, 8.27, 4.969], [1.348, 0.745, 8.853]], "Si": [[7.701, 3.361, 2.516], [0.523, 2.131, 9.07], [1.986, 4.76, 9.187], [5.832, 0.609, 7.595], [2.879, 5.947, 6.78], [7.095, 5.445, 9.436], [9.995, 5.71, 10.458], [9.633, 3.799, 4.761], [6.307, 8.411, 2.631], [3.899, 0.701, 5.307], [0.863, 7.779, 3.479], [0.622, 4.875, 2.524], [6.145, 3.486, 7.829], [9.338, 1.523, 0.652], [4.107, 3.643, 5.561], [10.546, 8.49, 6.374], [3.332, 4.206, 1.342], [8.079, 9.852, 6.876], [7.73, 10.503, 9.629], [6.061, 5.723, 1.36], [10.632, 5.829, 7.336], [4.939, 2.392, 3.044], [9.199, 3.043, 6.983]], "Ta": [[3.716, 8.466, 4.647], [1.42, 9.658, 9.183], [5.052, 9.219, 10.182], [9.34, 8.911, 1.205], [5.784, 7.316, 7.225]]}}, "structure_relaxed_by_dft": {"cubic_cell_side_angstrom": 10.709, "positions_angstrom": {"N": [[3.182, 5.553, 8.358], [6.883, 6.125, 7.888], [5.319, 8.762, 3.951], [6.107, 10.495, 9.074], [9.888, 4.543, 6.387], [4.005, 7.183, 6.176], [0.358, 5.573, 9.07]], "O": [[2.517, 4.3, 10.675], [9.787, 7.225, 7.065], [7.032, 8.726, 6.73], [9.47, 9.609, 6.023], [4.478, 5.32, 1.368], [10.629, 2.144, 10.576], [5.286, 4.07, 6.598], [5.424, 2.028, 8.026], [4.523, 1.017, 3.818], [0.219, 9.252, 10.397], [9.574, 7.171, 0.399], [7.661, 3.247, 7.395], [4.007, 2.772, 1.759], [7.015, 4.473, 1.579], [9.945, 2.19, 8.062], [2.184, 4.587, 2.449], [5.094, 7.913, 8.883], [3.45, 2.131, 5.862], [9.604, 0.111, 1.323], [1.3, 6.306, 6.584], [8.855, 2.613, 1.728], [6.434, 6.362, 10.631], [8.156, 1.234, 10.233], [4.731, 3.623, 4.108], [7.3, 0.55, 6.718], [8.73, 10.04, 8.414], [5.459, 8.961, 1.251], [2.897, 10.141, 5.069], [1.566, 3.255, 8.633], [6.161, 4.103, 9.319], [9.324, 2.368, 5.467], [8.599, 5.091, 9.859], [2.963, 4.732, 5.673], [7.8, 9.285, 10.665], [2.494, 7.786, 3.287], [7.869, 8.775, 2.498], [4.797, 0.0, 6.508], [10.607, 4.912, 1.053], [0.315, 6.276, 3.281], [8.26, 4.104, 3.86], [3.25, 9.579, 9.938], [0.071, 3.795, 3.625], [6.274, 6.775, 2.521], [0.977, 8.99, 7.508], [0.06, 8.703, 2.473], [6.507, 2.263, 2.77], [0.651, 8.273, 4.999], [1.273, 0.737, 8.868]], "Si": [[7.676, 3.364, 2.529], [0.492, 2.168, 9.06], [2.01, 4.757, 9.188], [5.884, 0.594, 7.54], [2.887, 5.939, 6.791], [7.073, 5.457, 9.426], [9.991, 5.719, 10.45], [9.622, 3.815, 4.746], [6.275, 8.387, 2.61], [3.905, 0.682, 5.291], [0.867, 7.764, 3.487], [0.604, 4.875, 2.529], [6.133, 3.463, 7.835], [9.325, 1.54, 0.636], [4.091, 3.623, 5.594], [10.586, 8.471, 6.389], [3.308, 4.216, 1.35], [8.162, 9.887, 6.899], [7.764, 10.499, 9.631], [6.03, 5.714, 1.356], [10.638, 5.825, 7.325], [4.924, 2.403, 3.066], [9.182, 3.054, 6.953]], "Ta": [[3.673, 8.424, 4.639], [1.445, 9.661, 9.191], [5.086, 9.235, 10.145], [9.327, 8.906, 1.232], [5.788, 7.38, 7.206]]}}, "run_times": ["a learned potential's quench at 7 K/ps in LAMMPS, 4 melts to a run, 4 runs (398 to 403 atoms): 3,013 to 4,165 s each on 4 vCPUs (AMD EPYC, Intel Xeon).", "a learned potential's quench of 6 small cells in LAMMPS (77 atoms): 168 s on 4 vCPUs (Intel Xeon).", "r²SCAN relaxation, 6 runs (77 to 83 atoms): 25 to 144 s each on 16 vCPUs (AMD EPYC, Intel Xeon).", "r²SCAN single point, 6 runs (77 to 83 atoms): 6 to 9 s each on 16 vCPUs (AMD EPYC, Intel Xeon).", "HSE06 single point, 6 runs (77 to 83 atoms): 13 to 19 s each on 16 vCPUs (AMD EPYC, Intel Xeon)."]}